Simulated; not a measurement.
{"reaction": "MoOCl3 + AlH(CH3)2 → MoH(O)Cl2 + Al(CH3)2Cl", "what": "Exchange of ligands in the gas: Cl on Mo changes places with H on the Al of AlH(CH3)2.", "about": "One reaction of two uncharged molecules in the gas. The first is a precursor for atomic layer or chemical vapour deposition, a fragment of one or the product of its earlier exchanges, and the other a co-reactant, etchant, by-product or radical that it may meet. Such reactions run where doses overlap, and are only analogues of those on a surface. The reaction was listed by rule, so the same pair may react faster in another way, and its molecules may never have been made. Each is taken as a monomer, though some, such as BH3 and many of Al's, dimerise. Formulas show which atoms are joined, and no multiple bonds.", "method": {"program": "PySCF 2.15.1, in Gaussian basis sets with density fitting. Elements beyond Kr have scalar-relativistic core potentials, and lighter ones no relativity.", "search": "The learned potential OrbMol-v2 searched each molecule's shapes, conformers and spins. It sought the path from random guesses with the bonds half made, and by drawing the free molecules together, and followed each saddle down on both sides. Isomers of one complex are taken to interconvert freely.", "structures": "The lowest few forms of each molecule and the lowest path's saddles were relaxed in ωB97X-D3(BJ), in def2-TZVP with def2-SVP on C and H. So were that path's intermediates, and the reactants' complex and the deepest one where the potential binds them by over 34 kJ/mol, in one whole spin. That functional also gave the harmonic vibrations (by finite differences), the dipoles, the Mayer bond orders and the Hirshfeld charges, whose free atoms are spherical, spin-restricted Hartree–Fock ones.", "energies": "Single points on those structures in def2-TZVPD, with no counterpoise correction. ωB97M-V is the main method, and each molecule has the spin that is lowest in it. Open shells are unrestricted, and so is a singlet saddle, pair's complex or molecule with a partly filled d shell, where ωB97X-D3(BJ) finds that lower. Those states were tested for stability only in that functional, from which the others start. The d⁰ molecules of Cr, Ru and Os were tested too, unless a doubt says otherwise, but are taken as open shells only where all four functionals prefer that by 8 kJ/mol or more, since exact exchange favours it. Other singlet molecules are restricted and untested. r²SCAN has no exact exchange, and usually puts barriers too low. Spin–orbit coupling is left out, but for the levels of free O, OH and halogen atoms, which are from separate first-order PBE0 runs in our DFT code.", "CCSD(T)": "On restricted Hartree–Fock orbitals with a frozen core, in def2-TZVPP, plus MP2's change on going to def2-QZVPP. It isn't extrapolated to a complete basis. Transition metals' outer s and p shells, and the d shells of Ga to Br and In to I, are correlated in these valence bases with no counterpoise correction, which overbinds their saddles and complexes (by up to 26 kJ/mol, or 39%, in a few tests in MP2).", "thermal_terms": "Ideal gases at 1 bar, of rigid rotors with unscaled harmonic vibrations, each in one conformer. The entropy of modes under about 100 cm⁻¹ is damped by Grimme's formula. All the methods share these terms.", "rates": "Transition-state theory from the free reactants over each saddle, with Eckart's tunnelling. That is in series with their meeting, as hard spheres 5 Å across, and with the products' parting, by detailed balance with such a meeting (or for a single product, with its falling apart at kT/h). They're forward rates, in the limit of high pressure, with any complex in a steady state. An error of 10 kJ/mol changes one eightfold at 300 °C. The shared entropies' error can be tenfold too, and isn't in the spread."}, "known_errors": ["Against measurements on small molecules, ωB97M-V missed three of our five marks. Its reaction enthalpies are off by 7 kJ/mol on average (8%) in 27 cases with no transition metal, which passed, and by 20 (24%) in 14 with one, which missed. Its 16 rates of abstraction are off threefold on average, which passed. Its 12 other rates are off twentyfold, and their changes between like cases by 106%, which missed. The worst are its only two of transition metals: Ti(NMe2)4 with NH3 is ten million times too slow, for no known reason, and Fe(CO)4 with H2, which changes spin, 20,000 times too fast. Its 20 activation energies are off by 7 kJ/mol (42%), which missed. In that order CCSD(T), which lacks that Ti case, is off by 6%, 16%, elevenfold, eightfold and 21%. Four more cases have no calculated rate. Nearly all the rates are of silanes and germanes, and none is of Mo, W, Ru, Rh or Ir, nor of an exchange between centres, a silylation, an addition to an oxo or a transfer of O.", "In 47 random cases with a rate, most of them small, a separate search from other random starts gave one over ten times higher in 1 (2%), by 300,000 times, and over ten times lower in 2.", "DFT refines only the potential's lowest saddle for a stage, unless that fails. "], "molecules": {"MoOCl3": {"spin": "doublet", "reacting_bonds": ["Mo–Cl 2.24 Å, order 1.09"], "charges_e": ["Mo +0.76"], "dipole_D": 0.93, "symmetry_number": 1}, "AlH(CH3)2": {"spin": "singlet", "reacting_bonds": ["Al–H 1.59 Å, order 0.94"], "charges_e": ["Al +0.55"], "dipole_D": 0.75, "symmetry_number": 2}, "MoH(O)Cl2": {"spin": "doublet", "reacting_bonds": ["Mo–H 1.66 Å, order 0.95"], "charges_e": ["Mo +0.72"], "dipole_D": 0.4, "symmetry_number": 1}, "Al(CH3)2Cl": {"spin": "singlet", "reacting_bonds": ["Al–Cl 2.11 Å, order 1.14"], "charges_e": ["Al +0.58"], "dipole_D": 2.18, "symmetry_number": 2}}, "reaction_enthalpy_at_298_K_kJ_mol": {"ωB97M-V": -91.6, "PW6B95-D3(BJ)": -81.2, "PBE0-D3(BJ)": -82.4, "r²SCAN-D4": -77.8, "CCSD(T)": -88.8, "range": "13.8 kJ/mol, 16% of their mean size", "signs": "agree"}, "of_which_zero_point_kJ_mol": 3.6, "reaction_entropy_at_298_K_J_mol_K": -1.2, "ωB97M-V_reaction_free_energy_at_1_bar_kJ_mol": {"100 °C": -91.4, "200 °C": -91.8, "300 °C": -92.2, "400 °C": -92.6}, "paths": [{"whole_spin": "doublet", "tries": 64, "path": "The lowest found. A lower one may exist.", "stages": [{"no_barrier": "On the potential the free reactants can fall together into an intermediate with both the old and the new bonds with no barrier. ωB97X-D3(BJ) single points at 23 places on that approach, from -25 to -197 kJ/mol over those molecules in their lowest spins, show none over 4 kJ/mol, though one between two of them wouldn't show, and that functional and basis tend to bind more than ωB97M-V does."}, {"no_barrier": "On the potential the free products can fall together into an intermediate with both the old and the new bonds with no barrier. ωB97X-D3(BJ) single points at 22 places on that approach, from +2 to -114 kJ/mol over those molecules in their lowest spins, show none over 4 kJ/mol, though one between two of them wouldn't show, and that functional and basis tend to bind more than ωB97M-V does."}], "lowest_complexes_found": [{"what": "the products' complex", "enthalpy_over_the_free_reactants_at_298_K_kJ_mol": {"ωB97M-V": -200.9, "PW6B95-D3(BJ)": -191.0, "PBE0-D3(BJ)": -193.5, "r²SCAN-D4": -183.4, "range": "17.5 kJ/mol, 9% of their mean size", "signs": "agree"}, "entropy_at_298_K_J_mol_K": -188.7, "parting": ["Mo–Cl 2.48 Å, order 0.59", "Al–H 4.46 Å, order 0.00"], "forming": ["Mo–H 1.68 Å, order 0.93", "Al–Cl 2.29 Å, order 0.59"], "other_bonds_between_the_two": ["Cl–Al 2.31 Å, order 0.55"], "charge_on_the_first_reactants_atoms_e": 0.01, "spin_on_them": 0.98}, {"what": "an intermediate with both the old and the new bonds", "enthalpy_over_the_free_reactants_at_298_K_kJ_mol": {"ωB97M-V": -161.9, "PW6B95-D3(BJ)": -162.5, "PBE0-D3(BJ)": -166.0, "r²SCAN-D4": -159.5, "range": "6.5 kJ/mol, 4% of their mean size", "signs": "agree"}, "entropy_at_298_K_J_mol_K": -186.4, "parting": ["Mo–Cl 2.44 Å, order 0.64", "Al–H 1.76 Å, order 0.34"], "forming": ["Mo–H 1.79 Å, order 0.59", "Al–Cl 2.27 Å, order 0.61"], "other_bonds_between_the_two": ["Mo–Al 2.97 Å, order 0.23"], "charge_on_the_first_reactants_atoms_e": -0.05, "spin_on_them": 0.98}, {"what": "the reactants' complex", "enthalpy_over_the_free_reactants_at_298_K_kJ_mol": {"ωB97M-V": -128.2, "PW6B95-D3(BJ)": -135.9, "PBE0-D3(BJ)": -137.1, "r²SCAN-D4": -137.8, "range": "9.6 kJ/mol, 7% of their mean size", "signs": "agree"}, "entropy_at_298_K_J_mol_K": -193.9, "parting": ["Mo–Cl 2.25 Å, order 1.11", "Al–H 1.78 Å, order 0.38"], "forming": ["Mo–H 1.84 Å, order 0.54", "Al–Cl 3.91 Å, order 0.00"], "other_bonds_between_the_two": ["Mo–Al 2.77 Å, order 0.22", "O–Al 1.93 Å, order 0.53"], "charge_on_the_first_reactants_atoms_e": -0.07, "spin_on_them": 0.99}]}], "rates": {"no_saddle": "The methods enter only by the reaction's free energy, so their agreement says nothing of the rate's error.", "°C": [100, 200, 300, 400], "log10_rate_constant_cm3_per_molecule_and_s": {"hard spheres": [-9.5, -9.4, -9.4, -9.4]}, "ωB97M-V_log10_chance_per_collision": [0.0, 0.0, 0.0, 0.0], "ωB97M-V_limited_at_300_°C_by": "the reactants' meeting, so this is only a ceiling, and the need to line up can make the real rate far lower"}, "run_times": ["search over shapes, conformers and spins, with the learned potential OrbMol-v2, 4 runs (5 to 10 atoms): 15 to 28 s each on 4 vCPUs (AMD EPYC).", "ωB97X-D3(BJ) relaxations and vibrations, and single points in four functionals, in PySCF, 2 runs (5 atoms): 481 to 859 s each on 16 vCPUs (AMD EPYC).", "ωB97X-D3(BJ) relaxations and vibrations, and single points in four functionals, in PySCF, 2 runs (10 atoms): 106 to 141 s each on 4 vCPUs (AMD EPYC).", "search for a reaction's path, with the learned potential OrbMol-v2 (15 atoms): 389 s on 16 vCPUs (AMD EPYC).", "ωB97X-D3(BJ) single points along a path, in PySCF, 2 runs (15 atoms): 1,394 to 2,100 s each on 8 vCPUs (Intel Xeon).", "ωB97X-D3(BJ) relaxation of a complex, its vibrations, and single points in four functionals, in PySCF, 3 runs (15 atoms): 2,486 to 2,863 s each on 8 vCPUs (AMD EPYC, Intel Xeon).", "CCSD(T) in a triple-zeta basis, and MP2 in that and a quadruple-zeta one, in PySCF (5 atoms): 1,049 s on 16 vCPUs (AMD EPYC).", "CCSD(T) in a triple-zeta basis, and MP2 in that and a quadruple-zeta one, in PySCF (10 atoms): 158 s on 4 vCPUs (AMD EPYC).", "CCSD(T) in a triple-zeta basis, and MP2 in that and a quadruple-zeta one, in PySCF, 2 runs (5 to 10 atoms): 167 to 585 s each on 8 vCPUs (AMD EPYC)."]}